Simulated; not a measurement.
{"series": "Ordered monolayers: R = 11-hydroxyundecyl; bare RuAl(110); 3.19 molecules per nm²", "what_changes": "the head", "about": "These values are gathered from the members' own records, and the series may have further members that aren't given here. A pair of members is compared in the methods that have both. The methods disagree on it if two put it in opposite orders, each by more than any stated margin, and it's otherwise too close to tell if one is within that margin. Signs are counted likewise. A percentage is null where the mean size is within the margin. Agreement between methods doesn't show that they're right.", "quantities": [{"quantity": "the energy of the equation, per molecule, in eV", "methods_and_checks": ["Plane-wave PAW DFT in VASP 6.6.1, at 0 K with no vibrations. rev-vdW-DF2 relaxed the structures, and r²SCAN+rVV10, optB88-vdW and BEEF-vdW are single points on those. These calculations missed our marks against measured monolayers, as their changes of work function are off by 69 to 87%, mostly too negative, and their energies are unchecked. A second, harder search of 55 random layers found a packing over 0.1 eV lower for 3 of them, by up to 0.3 eV (16%). It moved their changes of work function, which depend strongly on the packing, by about 0.14 eV (12%) on average, and by up to 1.6 eV."], "members": [{"member": "R–COOH → RCOO* + ½ H₂", "rev-vdW-DF2": -2.17, "r²SCAN+rVV10": -2.26, "optB88-vdW": -2.64, "BEEF-vdW": -1.71}, {"member": "R–PO(OH)₂ → RPO₃H* + ½ H₂", "rev-vdW-DF2": -2.89, "r²SCAN+rVV10": -3.01, "optB88-vdW": -3.41, "BEEF-vdW": -2.29}, {"member": "R–SH → RS* + ½ H₂", "rev-vdW-DF2": -3.03, "r²SCAN+rVV10": -3.19, "optB88-vdW": -3.32, "BEEF-vdW": -2.35}], "agreement": {"margin": 0.1, "all methods": {"on_each_member's_sign": {"agree": 3, "disagree": 0}, "on_each_pair's_order": {"agree": 2, "disagree": 0, "too_close_to_tell": 1}}, "r²SCAN+rVV10 against rev-vdW-DF2": {"on_each_member's_sign": {"agree": 3, "disagree": 0}, "on_each_pair's_order": {"agree": 3, "disagree": 0}, "mean_difference": -0.123, "mean_absolute_difference_as_percent_of_the_mean_size": 4.6, "mean_absolute_difference_in_changes_between_members_as_percent_of_their_mean_size": 8.1}, "optB88-vdW against rev-vdW-DF2": {"on_each_member's_sign": {"agree": 3, "disagree": 0}, "on_each_pair's_order": {"agree": 2, "disagree": 0, "too_close_to_tell": 1}, "mean_difference": -0.427, "mean_absolute_difference_as_percent_of_the_mean_size": 15.8, "mean_absolute_difference_in_changes_between_members_as_percent_of_their_mean_size": 26.7}, "BEEF-vdW against rev-vdW-DF2": {"on_each_member's_sign": {"agree": 3, "disagree": 0}, "on_each_pair's_order": {"agree": 2, "disagree": 0, "too_close_to_tell": 1}, "mean_difference": 0.58, "mean_absolute_difference_as_percent_of_the_mean_size": 21.5, "mean_absolute_difference_in_changes_between_members_as_percent_of_their_mean_size": 25.6}}}, {"quantity": "the change of work function, in eV", "methods_and_checks": ["Plane-wave PAW DFT in VASP 6.6.1, at 0 K with no vibrations. rev-vdW-DF2 relaxed the structures, and r²SCAN+rVV10, optB88-vdW and BEEF-vdW are single points on those. These calculations missed our marks against measured monolayers, as their changes of work function are off by 69 to 87%, mostly too negative, and their energies are unchecked. A second, harder search of 55 random layers found a packing over 0.1 eV lower for 3 of them, by up to 0.3 eV (16%). It moved their changes of work function, which depend strongly on the packing, by about 0.14 eV (12%) on average, and by up to 1.6 eV."], "members": [{"member": "R–COOH → RCOO* + ½ H₂", "rev-vdW-DF2": -1.1, "r²SCAN+rVV10": -1.12, "optB88-vdW": -1.06, "BEEF-vdW": -0.98}, {"member": "R–PO(OH)₂ → RPO₃H* + ½ H₂", "rev-vdW-DF2": -0.68, "r²SCAN+rVV10": -0.69, "optB88-vdW": -0.65, "BEEF-vdW": -0.57}, {"member": "R–SH → RS* + ½ H₂", "rev-vdW-DF2": -1.14, "r²SCAN+rVV10": -1.16, "optB88-vdW": -1.1, "BEEF-vdW": -1.03}], "agreement": {"margin": 0.3, "all methods": {"on_each_member's_sign": {"agree": 3, "disagree": 0}, "on_each_pair's_order": {"agree": 2, "disagree": 0, "too_close_to_tell": 1}}, "r²SCAN+rVV10 against rev-vdW-DF2": {"on_each_member's_sign": {"agree": 3, "disagree": 0}, "on_each_pair's_order": {"agree": 2, "disagree": 0, "too_close_to_tell": 1}, "mean_difference": -0.0167, "mean_absolute_difference_as_percent_of_the_mean_size": 1.7, "mean_absolute_difference_in_changes_between_members_as_percent_of_their_mean_size": 2.2}, "optB88-vdW against rev-vdW-DF2": {"on_each_member's_sign": {"agree": 3, "disagree": 0}, "on_each_pair's_order": {"agree": 2, "disagree": 0, "too_close_to_tell": 1}, "mean_difference": 0.0367, "mean_absolute_difference_as_percent_of_the_mean_size": 3.8, "mean_absolute_difference_in_changes_between_members_as_percent_of_their_mean_size": 2.2}, "BEEF-vdW against rev-vdW-DF2": {"on_each_member's_sign": {"agree": 3, "disagree": 0}, "on_each_pair's_order": {"agree": 2, "disagree": 0, "too_close_to_tell": 1}, "mean_difference": 0.113, "mean_absolute_difference_as_percent_of_the_mean_size": 11.6, "mean_absolute_difference_in_changes_between_members_as_percent_of_their_mean_size": 2.2}}}]}